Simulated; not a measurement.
{"formula": "Mn5Si", "space_group": "Cmmm", "property": "orbital make-up of the electronic states", "method": {"name": "r²SCAN, with Löwdin's projections of the states", "program": "our DFT code", "known_error": "In our tests on 61 crystals, our DFT code and VASP agreed within 0.05 eV on a centre and 1 point on a share nine times in ten, but another choice of orbitals often changes a share by 10 to 60% of itself, and typically moves a centre by 0.1 eV, or by 0.3 for an early metal's d and 0.7 for a metal's p."}, "notes": ["Our DFT code projects the states on free atoms' orbitals, made orthogonal by Löwdin's method, and our own script averages over energy, so counts and shares are approximate.", "A shell's centre is the mean energy of the middle 80% of its filled states, over all its element's atoms, and its marks are the means around their 10% and 90% points. Its count includes its share of the bonds, so a formally empty shell has one too.", "Energies are from the Fermi level, and states are counted down to −12 eV, or −17 for Si 3p. A shell may have gaps between its marks, so its centre is a mean and needn't be a level. Weight in a distant band can pull a mark far out, and the centre too.", "Densities of states are of both spins, and are converged to about 5%, except beside narrow peaks and in dips. Those at the Fermi level are averaged over about 0.1 eV, so beside a steep edge they take in its tail.", "The rest of the states lies in shells that aren't named, such as most elements' outer s, or in no orbital, as between the atoms. Most metals' empty p shells aren't projected on, so their neighbours' counts and shares take in part of that weight.", "The remaining notes are on the crystal's structure and ground state.", "r²SCAN can give a metal moments that are too large, or that the real one lacks, and can choose the wrong order.", "r²SCAN's large moments on Mn made several metals' volumes over 5% too large in our tests."], "caution": "The crystal's structure or ground state is in some doubt; see the notes after the results.", "structure": {"cell": {"a": 3.837, "b": 10.786, "c": 3.827}, "sites": [["Mn", "2a", 0, 0, 0], ["Mn", "4i", 0, 0.3375, 0], ["Mn", "4j", 0, 0.1643, 0.5], ["Si", "2c", 0.5, 0, 0.5]], "relaxed_in": "r²SCAN", "starting_structure": "a guess, made by putting other elements into a known structure and scaling its cell"}, "values": {"filled_shells": {"Mn 3d": {"electrons_per_atom": 5.7, "centre_eV": -2.87, "lower_mark_eV": -4.6, "upper_mark_eV": -0.9}, "Si 3p": {"electrons_per_atom": 3.4, "centre_eV": -4.1, "lower_mark_eV": -6.4, "upper_mark_eV": -1.2}}, "states_at_the_fermi_level_per_eV_per_atom": 0.51, "mean_states_per_eV_per_atom_in_ranges_from_the_fermi_level": {"−1.5 to 0 eV": 0.69, "−0.3 to 0 eV": 0.64, "0 to 0.3 eV": 0.68, "0 to 1.5 eV": 0.84}, "shares_at_the_fermi_level_percent": {"Mn 3d": 76, "Si 3p": 8, "the rest": 16}, "states_at_the_fermi_level_per_eV_per_atom_of_its_element": {"Mn 3d": 0.47, "Si 3p": 0.24}}, "ground_state": {"method": "r²SCAN", "program": "our DFT code", "energy_above_hull_meV_per_atom": 44, "magnetic_order": "ferrimagnetic", "kind_of_order_is_decided_in_this_method": false}, "notes_on_the_results": {"notes": ["Within 1.5 eV of the Fermi level the density of states, per eV and atom and averaged over about 0.1 eV, is highest (0.99) at +1.35 eV. Within 1.5 eV of the Fermi level it is lowest (0.51) at the Fermi level.", "The remaining notes are on the crystal's structure and ground state.", "The magnetic order is undecided, since most of the net moment is that of Mn spins, alone or in chains or layers, on which the other spins' couplings largely cancel, and no order was obtained that differs only in that these alternate.", "A non-collinear magnetic order, of which none was calculated, is likely to be lower.", "In its magnetic order, a distortion shifts atoms by up to 0.09 Å, which is averaged out in the structure that is given."]}, "run_times": {"this_property": ["Our DFT code, r²SCAN single point with density of states (6 atoms, 900 k-points, 5,508-point k-mesh for the density of states, spin-polarised): 76 s on 16 vCPUs (AMD EPYC)."]}}